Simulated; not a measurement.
{"property": "nucleation of a metal on a surface: a small cluster, flat against heaped", "metal": "Sn", "atoms": 6, "substrate": "Si(100)-(2×1), with one H on each dimer atom", "series": ["Sn clusters on Si(100)-(2×1), with one H on each dimer atom, by the number of atoms", "Clusters of 6 atoms on Si(100)-(2×1), with one H on each dimer atom, by the metal", "Clusters of 6 Sn atoms, by the substrate"], "slab": "The slab was cut from the bulk crystal, with 7 atomic layers and an H-capped back. The lowest 2 layers and their H are held. Its cell has 80 atoms. This is the flat monohydride, whereas a wafer that was last cleaned in HF is rougher and richer in H.", "method": "Plane-wave PAW DFT, with a dipole correction, a 2×2 k-mesh shifted off Γ and 0.03 eV of Gaussian smearing, from which the energies are extrapolated to none. r²SCAN+rVV10 (cutoff 510 eV) chose the structures. PBEsol (510 eV) and rev-vdW-DF2 (510 eV) relaxed those again wherever they give a value, with no wider search. All are on r²SCAN+rVV10's lattice. HSE06+D3(BJ) (510 eV) gives single points on r²SCAN+rVV10's structures. In the DFT code each final energy had a search for lower electronic states with collinear spins, which doesn't try every magnetic order. There is no spin–orbit, zero-point or thermal term, and no vibrations were calculated. The free atom is in each method's lowest state, which needn't be the real atom's.", "search": "The learned potentials PET-MAD-S v1.6.0 and PET-OMat-S v1.0.0 (with D3) and a third one relaxed 510 random, grown and altered starts, and any that split or came within 4.3 Å of its periodic image was dropped. r²SCAN+rVV10 at 450 eV on a 1×1 k-mesh shifted off Γ began to relax 20 of their low structures, and went on with 8, of which 4 had the full settings. A potential also chose some of the relaxations' steps, but every structure here ends on DFT's own forces (at most 0.06 eV/Å, or 0.08 in the other relaxed methods).", "definitions": "A cluster is heaped if an atom sits on top of others, or stands over 1.2 Å above one and clearly further from the slab, so an upright one counts. Any other is called flat, and can be tilted, puckered or even three-dimensional. Either may be a saddle. One under which a bond of the slab has parted counts apart, as reacted. Reactions, alloying and defects weren't searched for. But for their difference, the energies are of the lower of flat and heaped, and a positive binding is a gain.", "known_errors": "This method missed our own marks against measurements. In r²SCAN+rVV10, dimers' binding on metals had a median error of 47% (0.09 eV; always guessing the measured median gives 34%), too strong in 6 of 14, with the right sign in 10 of 11 changes over 0.1 eV. Lone atoms' binding, nearly all on metals, had a median error of 26% (0.53 eV; always guessing the measured median gives 15%), too strong in 21 of 26, with the right sign in 48 of 62 changes over 0.1 eV. Whether the flat cluster of six is the lower gave the observed wetting in 50 of 59 pairs, and wrongly said 'wets' in 9 and 'does not wet' in 0, while guessing that metals alone are wetted gets 50. No nitride, silica or passivated face was among these. A search of twice the effort from another seed, on 25 random pairs of this sort, ended over 0.1 eV lower for 8 of 129 structures and as much higher for 1 (by at most 1.2 eV, or 11% of that one's binding against free atoms). It found 6 forms that the first hadn't, and missed 3. With a denser mesh (and a metal one layer thicker) or a wider sheet, the binding per atom of 12 clusters of four against free atoms moved by at most 0.09 eV (2%). Heaped less flat moved by at most 0.11 eV (10% of its mean size), but for one case whose new search missed the lowest heap, by 2.0 eV.", "doubts": ["Some of these results are doubtful; see the notes after them."], "energies_eV": {"heaped less flat, for the whole cluster (positive if flat is lower)": {"r²SCAN+rVV10": -1.74, "PBEsol": -1.97, "rev-vdW-DF2": -1.71, "HSE06+D3(BJ)": -1.68}, "binding per atom, against lone adatoms": {"r²SCAN+rVV10": 1.74, "PBEsol": 1.35, "rev-vdW-DF2": 1.61, "HSE06+D3(BJ)": 1.62}, "binding of the last atom, against a lone adatom": {"r²SCAN+rVV10": 2.68, "PBEsol": 2.28, "rev-vdW-DF2": 2.48}, "binding per atom, against free atoms": {"r²SCAN+rVV10": 2.77, "PBEsol": 2.97, "rev-vdW-DF2": 2.75, "HSE06+D3(BJ)": 2.82}, "binding against two clusters, of 4 and 2 atoms": {"r²SCAN+rVV10": 3.06, "PBEsol": 2.79, "rev-vdW-DF2": 2.83, "HSE06+D3(BJ)": 2.78}, "binding against two clusters, of 3 and 3 atoms": {"r²SCAN+rVV10": 3.84, "PBEsol": 3.53, "rev-vdW-DF2": 3.43}}, "agreement_on_the_sign": {"heaped less flat, for the whole cluster (positive if flat is lower)": "all 4 methods agree", "binding per atom, against lone adatoms": "all 4 methods agree"}, "structures_in_r²SCAN+rVV10": {"surface_cell_ang": [[10.87, 0.0], [0.0, 10.87]], "flat": {"shape": "planar", "raised_atoms": 0, "distances_between_neighbours_ang": [2.8, 2.8, 2.81, 2.81, 2.82, 2.82, 3.09, 3.12, 3.13], "each_atom's_nearest_in_the_slab_ang": ["H 3.06", "H 2.92", "H 2.60", "H 3.61", "H 3.35", "H 2.91"], "heights_over_the_clean_slab's_highest_atom_but_H_ang": [3.92, 4.09, 3.93, 3.75, 4.02, 4.03], "largest_move_of_a_slab_atom_but_H_ang": 0.04, "bader_charge_e": 0.13, "atoms'_Hirshfeld_moments_muB": [0.1, 0.2, 0.2, 0.5, 0.5, 0.4], "moment_of_the_cell_muB": 2.0, "highest_filled_and_lowest_empty_level_on_the_mesh_from_the_vacuum_eV": [-4.81, -4.02], "binding_within_the_cluster_lifted_off_and_frozen_eV": 14.22, "binding_of_that_frozen_cluster_to_the_slab_eV": 0.67, "distance_to_its_periodic_image_ang": 5.3, "atoms_from_its_middle_ang": ["Sn -1.46 1.02 -0.03", "Sn 1.61 0.77 0.13", "Sn -0.15 -1.81 -0.03", "Sn -2.93 -1.37 -0.21", "Sn 2.67 -1.83 0.07", "Sn 0.25 3.22 0.07"], "nearest_slab_atoms_ang": ["H -0.14 -1.41 -2.60", "H -0.37 4.30 -2.56", "H 2.61 1.34 -2.56", "H -3.11 1.58 -2.55", "H 2.32 -3.87 -2.56"]}, "heaped": {"shape": "three-dimensional", "raised_atoms": 5, "distances_between_neighbours_ang": [2.86, 2.86, 2.89, 2.89, 2.9, 2.9, 2.91, 2.91, 3.19, 3.21, 3.37, 3.42, 3.46], "each_atom's_nearest_in_the_slab_ang": ["H 3.63", "H 3.68", "H 3.00, H 3.00, H 3.01, H 3.01", "H 3.68", "H 3.63", "H 6.04"], "heights_over_the_clean_slab's_highest_atom_but_H_ang": [4.3, 4.5, 1.99, 4.51, 4.31, 6.68], "largest_move_of_a_slab_atom_but_H_ang": 0.04, "bader_charge_e": 0.12, "atoms'_Hirshfeld_moments_muB": [0.0, 0.0, 0.0, 0.0, 0.0, 0.0], "moment_of_the_cell_muB": 0.0, "highest_filled_and_lowest_empty_level_on_the_mesh_from_the_vacuum_eV": [-5.26, -3.64], "binding_within_the_cluster_lifted_off_and_frozen_eV": 16.05, "binding_of_that_frozen_cluster_to_the_slab_eV": 0.58, "distance_to_its_periodic_image_ang": 8.0, "atoms_from_its_middle_ang": ["Sn -1.18 -1.20 -0.08", "Sn -1.65 1.66 0.12", "Sn -0.01 0.02 -2.39", "Sn 1.66 -1.67 0.12", "Sn 1.20 1.18 -0.07", "Sn -0.01 0.01 2.30"], "nearest_slab_atoms_ang": ["H -0.15 2.96 -2.98", "H -2.95 0.15 -2.98", "H 2.94 -0.13 -2.98", "H 0.13 -2.93 -2.98"]}}, "states_in_HSE06+D3(BJ)": {"flat": {"moment_of_the_cell_muB": 2.0, "highest_filled_and_lowest_empty_level_on_the_mesh_from_the_vacuum_eV": [-4.82, -3.85]}, "heaped": {"moment_of_the_cell_muB": 0.0, "highest_filled_and_lowest_empty_level_on_the_mesh_from_the_vacuum_eV": [-5.39, -3.46]}, "clean slab": {"band_edges_from_the_vacuum_on_a_2x2_mesh_through_Gamma_eV": [-5.43, -3.59]}, "D3's_part_of_heaped_less_flat_which_can_jump_with_coordination_eV": 0.16}, "lone_adatom": {"binding_against_the_free_atom_eV": {"r²SCAN+rVV10": 1.04, "PBEsol": 1.61, "rev-vdW-DF2": 1.14, "HSE06+D3(BJ)": 1.2}, "in_r²SCAN+rVV10": {"each_atom's_nearest_in_the_slab_ang": ["H 2.74, H 2.74, Si 2.77, Si 2.77, Si 2.94, Si 2.94, Si 2.94"], "heights_over_the_clean_slab's_highest_atom_but_H_ang": [0.35], "largest_move_of_a_slab_atom_but_H_ang": 0.16, "bader_charge_e": 0.29, "atoms'_Hirshfeld_moments_muB": [0.0], "moment_of_the_cell_muB": 0.0, "highest_filled_and_lowest_empty_level_on_the_mesh_from_the_vacuum_eV": [-4.13, -3.53]}}, "free_atom's_unpaired_electrons": {"r²SCAN+rVV10": 2.0, "PBEsol": 2.0, "rev-vdW-DF2": 2.0, "HSE06+D3(BJ)": 2.0}, "clean_slab_in_r²SCAN+rVV10": {"band_edges_from_the_vacuum_on_a_2x2_mesh_through_Gamma_eV": [-5.19, -3.77]}, "other_runs": "Those of the lone adatom, the clean slab and the other references are in this pair's record of two atoms, and each smaller cluster's in its own.", "notes_on_the_results": {"doubts": ["The lowest cluster of 2 lies at another depth than this size's, by over 1.5 Å. So a binding that counts from such a one includes a change of place, and can be large and of either sign.", "The lone adatom is only metastable. A separate search found one that stretches or opens a bond of the surface, and is more strongly bound by 0.67 eV in PBEsol (29% of its binding), 1.05 eV in rev-vdW-DF2 (48% of its binding) and 1.13 eV in r²SCAN+rVV10 (52% of its binding).", "With 2, 3, 4 and 5 Sn a reacted structure lies lower in r²SCAN+rVV10, so the intact ones that the energies use are only metastable.", "The program questioned the state or energy of the free atom in PBEsol (fractionally_occupied_shell) and the free atom in rev-vdW-DF2 (fractionally_occupied_shell)."]}, "run_times": ["relaxations with a learned potential, and not DFT, 5 runs (86 atoms): 1 to 26 s each on one shared H100.", "search for a cluster's structures on the learned potential PET-MAD-S v1.6.0 (86 atoms): 524 s on 8 vCPUs (Intel Xeon).", "search for a cluster's structures on the learned potential PET-OMat-S v1.0.0 (86 atoms): 381 s on 8 vCPUs (AMD EPYC).", "r²SCAN+rVV10 points of a first look at a cluster, in the DFT code, 8 runs (86 atoms): 52 to 233 s each on 8 vCPUs (AMD EPYC, Intel Xeon).", "r²SCAN+rVV10 points of a first look at a cluster (first steps chosen on PET-MAD-S v1.6.0, corrected to them), in the DFT code, 8 runs (86 atoms): 108 to 300 s each on 8 vCPUs (AMD EPYC, AMD EPYC 9755, Intel Xeon).", "r²SCAN+rVV10 points of a first look at a cluster (first steps chosen on PET-OMat-S v1.0.0, corrected to them), in the DFT code, 4 runs (86 atoms): 61 to 220 s each on 8 vCPUs (AMD EPYC, Intel Xeon).", "r²SCAN+rVV10 points that relax a cluster (first steps chosen on PET-MAD-S v1.6.0, corrected to them), in the DFT code, 2 runs (86 atoms): 53 to 79 s each on 8 vCPUs (AMD EPYC).", "r²SCAN+rVV10 points that relax a cluster (first steps chosen on PET-OMat-S v1.0.0, corrected to them), in the DFT code (86 atoms): 120 s on 8 vCPUs (Intel Xeon).", "r²SCAN+rVV10 points that relax a cluster, with the search for lower states (first steps chosen on PET-MAD-S v1.6.0, corrected to them), in the DFT code (86 atoms): 387 s on 16 vCPUs (AMD EPYC).", "r²SCAN+rVV10 points that relax a cluster, with the search for lower states (first steps chosen on PET-OMat-S v1.0.0, corrected to them), in the DFT code (86 atoms): 567 s on 16 vCPUs (Intel Xeon).", "r²SCAN+rVV10 points that relax a cluster, with the search for lower states, in the DFT code, 2 runs (86 atoms): 110 to 179 s each on 16 vCPUs (AMD EPYC, Intel Xeon).", "PBEsol points that relax a cluster, with the search for lower states (first steps chosen on PET-OMat-S v1.0.0, corrected to them), in the DFT code (86 atoms): 163 s on 16 vCPUs (AMD EPYC).", "rev-vdW-DF2 points that relax a cluster, with the search for lower states (first steps chosen on PET-OMat-S v1.0.0, corrected to them), in the DFT code (86 atoms): 230 s on 16 vCPUs (AMD EPYC).", "HSE06+D3(BJ) single point of a cluster on its slab, with the search for lower states, in the DFT code, 2 runs (86 atoms): 29 to 65 s each on one H100.", "r²SCAN+rVV10 single points of a cluster lifted off its slab, with the search for lower states, in the DFT code, 2 runs (6 atoms): 118 to 180 s each on 8 vCPUs (Intel Xeon).", "PBEsol points that relax a cluster, with the search for lower states, in the DFT code (86 atoms): 81 s on 16 vCPUs (AMD EPYC).", "rev-vdW-DF2 points that relax a cluster, with the search for lower states, in the DFT code (86 atoms): 75 s on 16 vCPUs (AMD EPYC)."]}